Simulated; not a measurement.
{"film": "amorphous In–Ga–Zn oxide (In:Ga:Zn = 4:2:3)", "defect": "one H in an oxygen vacancy", "series": "Single H atoms in oxygen vacancies in amorphous In–Ga–Zn oxide (In:Ga:Zn = 4:2:3), from site to site", "method": "Plane-wave PAW DFT in our DFT code, at the one k-point (¼, ¼, ¼) and at the film's own fixed lattice. r²SCAN found the structures, with the middle of a smooth cutoff at 330 eV in the searches and then at 540 eV. HSE06, DD-PBE0 and HISS are single points at those structures, at 510 eV. DD-PBE0 has 1/ε∞ = 0.267 of exact exchange, by the film's calculated ε∞, and HISS is a double range-separated hybrid. An even number of electrons was relaxed without spin, and then tested for a lower magnetic state in r²SCAN, but in the hybrids only at saddles with a narrow gap. \"HSE06, relaxed\" is no single point, but has each structure converged again in HSE06. At each charge DFT relaxed starting structures about the site, and for a full shell that stayed there a learned potential proposed more. The lowest form at the site was taken, which needn't be the lowest in the cell. Where hops were searched, it then settled, step by step, into any lower minimum that it reaches with its electrons kept, either over less than 0.2 eV or, if that minimum is no hop away, by a way no higher than its lowest hop. Values are for the settled form unless they say otherwise. Only forms with the H on metal were searched, and a hydroxyl beside trapped electrons may lie lower. Further electrons count as the defect's if a metal within 4.2 Å of the H has a good share of them, so their trap may be a new bond beside it. Some starts at −1 moved metals or an O by 1 to 3 Å to make room for one, and how fast such a form arises is unknown. The learned potential followed up only the first round of those starts, and only where that gave a new or lower form. A hop moves an O or H by over 1.5 Å to another site, or changes what an H is bonded to. It keeps any trapped electrons at every minimum and saddle on its way, and in r²SCAN has a barrier back of at least 0.15 eV. Its barrier is r²SCAN's highest saddle over the start, with no zero-point energy or correction for images. Where it has several, those within 0.1 eV of that one were tested too, and some lower ones, as where its prefactor is large. Its rate adds the waiting time over any of them that lengthens the wait by a quarter or more in some method. An untested one may still be the slowest. A rate is along that one way, and counts no time in any minimum but the start. A hop's end may fall further. A single hop may be undone, so these aren't the activation energies of diffusion. Climbing-image nudged elastic bands (NEBs) ran towards the likeliest neighbouring minima. A saddle was sought at each hump, and any that converged was relaxed down both sides, until saddles, or NEBs with no hump, joined the two ends, or a few rounds had run. The lowest hops found are given, with each sort of end in turn. Rates are from harmonic transition-state theory with quantum modes and no thermal expansion, times Skodje and Truhlar's tunnelling factor for a parabolic barrier. A prefactor is one saddle's rate divided by exp(−barrier/kT), so it includes the zero-point energy, which the barrier leaves out. Every method's rate has r²SCAN's prefactor, in which any other mode within 15 cm⁻¹ of zero counts as 15. The modes are the whole cell's, at the lower cutoff. Structures and charges are r²SCAN's. In, Ga and Zn count as bonded to O within 2.65, 2.35 and 2.5 Å, and to H within 2.45, 2.2 and 2.25. A bond to O is broken or made if it passes that by 0.15 Å on both sides. Coordinates are in Å from the O, the vacant site, the H or the middle of two H.", "film's_making": "The film is modelled by 6 cubic, periodic and stoichiometric cells of 168 atoms, with no surface and no hydrogen of their own. A learned potential cooled each from a melt, at 10 K/ps from 1,900 to 700 K, at no pressure. 2 more of this film's cells were dropped for beginning to crystallise. r²SCAN relaxed the cells to zero pressure, though a cube keeps a shear stress of about 1 GPa, and aged them: it put a vacancy (neutral, and +2) or a proton at each O, or a hydride beside each metal atom, relaxed, undid that and relaxed again, and kept any form that was over 0.04 eV lower with no O–O or metal–metal bond. A wider search can still find lower ones. A sputtered or ALD film isn't made so, and its structure may differ.", "known_errors": "At 34 sites r²SCAN's search was repeated with twice the effort and another seed. Of their 50 lowest barriers, 37 stayed within 0.05 eV. The rest moved by a median of 24%, and three several-fold, mostly as the defect began in another form. At the full cutoff and with opposite finite differences, 12 hops' r²SCAN prefactors moved by 0.08 of a decade (root mean square; 20%), but the harmonic approximation itself wasn't tested. Converged again in cells eight times as large, in r²SCAN at the lower cutoff, 61 barriers moved by 0.10 eV (root mean square; 12% of their mean), and most where the defect rearranges the film widely. Nine more had saddles whose filled level lay over r²SCAN's conduction edge or within 0.3 eV of it, and at least four of those ionised. Even with their electrons kept at the defect, the nine fell by 25% on average (17% in HSE06 at those structures), and two by over 75%. At the same structures, 31 r²SCAN barriers differed in VASP by 0.05 eV (root mean square; 6%). Against the RPA at the same structures, 36 barriers of defects with H were on average 12% lower in r²SCAN, and 7 to 8% in HSE06 and DD-PBE0, while HISS's scattered by 12%. For 24 of bare vacancies, the root mean square difference was 5% in HSE06 and DD-PBE0, 10% in r²SCAN and 14% in HISS.", "lab_check": "We found no measured barrier or rate that is known to be this defect's, so these values are unchecked. Models of films' anneals and transistors' drift that were built on like calculations have missed their tests against measurements.", "cell": {"atoms": "In32 Ga16 Zn24 O96", "side_Å": 12.91, "film's_density_g/cm³": 6.04}, "site": "cell 5, site 151 (In2Zn), an O that was chosen at random, apart from its cell's others", "charges": [{"charge": "+1", "start": {"vacant_O_site_in_the_perfect_film": {"its_metals_(and_how_many_O_each_has)": "Zn at 1.96 Å (4 O), In at 2.02 Å (5 O), In at 2.08 Å (5 O)", "Bader_charge_e": -1.25, "electron's_potential_energy_over_the_mean_at_O_eV": 0.65}, "hydrogen_is": "H on metal", "hydrogen": [{"nearest_O_Å": 2.638, "its_metals": "In at 1.87 Å (4 O), In at 2.06 Å (4 O), Zn at 2.21 Å (3 O)", "Bader_charge_e": -0.45}]}, "search": "36 relaxations at neighbouring places, 30 NEBs and 36 saddles", "hops": [{"hop": "from H on metal to a hydroxyl", "saddles_on_the_way": 1, "H_moves_Å": [2.51], "film's_change": {"furthest_move": "In by 0.42 Å", "bonds_broken": "1 In–O", "bonds_made": "2 In–O"}, "saddle": {"its_unstable_mode_moves_most": "H", "hydrogen": [{"nearest_O_Å": 1.559, "its_metals": "In at 1.90 Å (4 O)", "Bader_charge_e": -0.01}], "atoms_within_3.5_Å_of_the_moving_H_xyz": "H 0.00 0.00 0.00; O -0.49 -1.11 0.98; In -1.16 1.02 -1.10; Ga -1.72 -1.98 -0.18; O -2.06 1.61 0.85; In -1.40 0.24 2.50; O -0.07 -0.01 -2.90; O 2.79 -0.71 -0.60; O -2.74 -0.55 -0.96; In 1.59 1.10 -2.37; Zn 0.58 -2.25 2.41; O -0.90 -2.86 -1.57; O -0.16 2.05 2.78", "imaginary_wavenumber_cm⁻¹": 1104}, "end": {"hydrogen_is": "a hydroxyl", "hydrogen": [{"nearest_O_Å": 0.974, "next_O_Å": 2.62, "between_those_O_Å": 3.55, "nearest_O's_metals": "Ga at 1.96 Å (4 O), Zn at 2.32 Å (5 O), In at 2.43 Å (6 O)", "Bader_charge_e": 0.58}], "trapped_electrons": {"of_the_highest_filled_level": "In with 4 O has 21% (and gains 0.70 e), In with 4 O has 9% (and gains 0.30 e)", "closest_of_those_metals": "In–In at 2.86 Å, against 3.10 in the perfect film"}}, "end_over_the_start_eV": {"r²SCAN": -0.29, "HSE06": -0.32, "DD-PBE0": -0.3, "HISS": -0.19, "HSE06, relaxed": -0.32}, "barrier_eV": {"r²SCAN": 1.08, "HSE06": 1.16, "DD-PBE0": 1.2, "HISS": 1.39, "HSE06, relaxed": 1.16}, "barrier's_range_across_methods": {"eV": 0.31, "percent_of_their_mean": 26}, "zero-point_change_eV": -0.06, "rates": {"100 °C": {"prefactor_THz": 170.0, "log10_of_the_rate_per_second": {"r²SCAN": -0.4, "HSE06": -1.4, "DD-PBE0": -1.9, "HISS": -4.6, "HSE06, relaxed": -1.4}, "range_in_decades": 4.2, "H's_rate_over_D's": 2.8}, "250 °C": {"prefactor_THz": 77.0, "log10_of_the_rate_per_second": {"r²SCAN": 3.5, "HSE06": 2.7, "DD-PBE0": 2.4, "HISS": 0.5, "HSE06, relaxed": 2.7}, "range_in_decades": 3.0, "H's_rate_over_D's": 1.9}, "400 °C": {"prefactor_THz": 57.0, "log10_of_the_rate_per_second": {"r²SCAN": 5.7, "HSE06": 5.1, "DD-PBE0": 4.8, "HISS": 3.3, "HSE06, relaxed": 5.1}, "range_in_decades": 2.3, "H's_rate_over_D's": 1.7}}}, {"hop": "from H on metal to a hydroxyl", "saddles_on_the_way": 1, "H_moves_Å": [2.65], "film's_change": {"furthest_move": "Zn by 0.59 Å", "move_over_0.5_Å": "1 Zn", "bonds_broken": "1 In–O", "bonds_made": "2 In–O"}, "saddle": {"its_unstable_mode_moves_most": "H", "hydrogen": [{"nearest_O_Å": 1.408, "next_O_Å": 2.6, "between_those_O_Å": 2.93, "nearest_O's_metals": "Zn at 1.89 Å (3 O), Ga at 1.95 Å (5 O), Zn at 2.10 Å (5 O)", "its_metals": "In at 1.95 Å (4 O), Zn at 2.08 Å (3 O)", "Bader_charge_e": -0.04}], "atoms_within_3.5_Å_of_the_moving_H_xyz": "H 0.00 0.00 0.00; O 0.01 1.40 -0.13; In -1.19 -1.53 -0.17; Zn 1.65 1.03 0.72; Ga -0.72 1.29 -1.93; In 1.53 -1.29 -1.43; O -2.04 -0.08 -1.61; O 0.80 0.31 -2.52; O -2.05 -0.91 1.78; O 2.89 -0.07 -0.25; O -0.11 -2.53 -1.89; In -1.45 0.94 2.68; Zn -1.07 3.06 0.59", "imaginary_wavenumber_cm⁻¹": 1216}, "end": {"hydrogen_is": "a hydroxyl", "hydrogen": [{"nearest_O_Å": 0.972, "next_O_Å": 2.16, "between_those_O_Å": 2.93, "nearest_O's_metals": "Ga at 2.00 Å (5 O), Zn at 2.01 Å (3 O), Zn at 2.18 Å (5 O)", "Bader_charge_e": 0.54}], "trapped_electrons": {"of_the_highest_filled_level": "In with 4 O has 19% (and gains 0.64 e), Zn with 3 O has 12% (and gains 0.27 e), In with 4 O has 6% (and gains 0.21 e)", "closest_of_those_metals": "Zn–In at 2.83 Å, against 2.98 in the perfect film"}}, "end_over_the_start_eV": {"r²SCAN": 0.39, "HSE06": 0.3, "DD-PBE0": 0.31, "HISS": 0.45, "HSE06, relaxed": 0.3}, "barrier_eV": {"r²SCAN": 1.18, "HSE06": 1.22, "DD-PBE0": 1.25, "HISS": 1.42, "HSE06, relaxed": 1.22}, "barrier's_range_across_methods": {"eV": 0.24, "percent_of_their_mean": 19}, "zero-point_change_eV": -0.05, "rates": {"100 °C": {"prefactor_THz": 63.0, "log10_of_the_rate_per_second": {"r²SCAN": -2.2, "HSE06": -2.7, "DD-PBE0": -3.1, "HISS": -5.4, "HSE06, relaxed": -2.7}, "range_in_decades": 3.2, "H's_rate_over_D's": 3.2}, "250 °C": {"prefactor_THz": 27.0, "log10_of_the_rate_per_second": {"r²SCAN": 2.0, "HSE06": 1.7, "DD-PBE0": 1.3, "HISS": -0.2, "HSE06, relaxed": 1.6}, "range_in_decades": 2.3, "H's_rate_over_D's": 2.0}, "400 °C": {"prefactor_THz": 20.0, "log10_of_the_rate_per_second": {"r²SCAN": 4.4, "HSE06": 4.1, "DD-PBE0": 3.9, "HISS": 2.7, "HSE06, relaxed": 4.1}, "range_in_decades": 1.8, "H's_rate_over_D's": 1.7}}}, {"hop": "H moves among the metals", "saddles_on_the_way": 2, "H_moves_Å": [3.26], "film's_change": {"furthest_move": "O by 1.67 Å", "move_over_0.5_Å": "4 O, 1 In and 1 Zn", "bonds_broken": "1 In–O and 2 Zn–O", "bonds_made": "5 In–O and 1 Zn–O"}, "saddle": {"its_unstable_mode_moves_most": "Zn", "hydrogen": [{"nearest_O_Å": 2.572, "its_metals": "Zn at 1.74 Å (4 O), Zn at 2.22 Å (5 O)", "Bader_charge_e": -0.45}], "atoms_within_3.5_Å_of_the_moving_H_xyz": "H 0.00 0.00 0.00; Zn 0.45 1.53 0.70; Zn -0.53 -2.15 0.19; O -1.58 1.88 0.76; O -1.88 -1.31 -1.21; O 2.46 0.83 0.10; O 1.28 -1.74 1.50; In -2.63 -0.02 0.39; O -1.67 -1.42 1.75; O 0.12 0.98 2.76; Zn 0.01 -0.92 2.83; Ga 2.74 -0.90 0.79; O 1.57 -0.96 -2.63; Zn 0.14 2.76 -1.91; O 1.03 3.23 -0.34; In 2.74 0.72 -2.00", "imaginary_wavenumber_cm⁻¹": 78}, "end": {"hydrogen_is": "H on metal", "hydrogen": [{"nearest_O_Å": 2.342, "its_metals": "Zn at 1.68 Å (4 O), In at 2.05 Å (6 O)", "Bader_charge_e": -0.41}]}, "end_over_the_start_eV": {"r²SCAN": 0.95, "HSE06": 0.94, "DD-PBE0": 0.94, "HISS": 0.94, "HSE06, relaxed": 0.95}, "barrier_eV": {"r²SCAN": 1.2, "HSE06": 1.18, "DD-PBE0": 1.18, "HISS": 1.17, "HSE06, relaxed": 1.18}, "barrier's_range_across_methods": {"eV": 0.03, "percent_of_their_mean": 2}, "zero-point_change_eV": 0.0, "rates": {"100 °C": {"prefactor_THz": 12.0, "log10_of_the_rate_per_second": {"r²SCAN": -3.1, "HSE06": -2.9, "DD-PBE0": -2.9, "HISS": -2.7, "HSE06, relaxed": -2.8}, "range_in_decades": 0.4, "H's_rate_over_D's": 1.2}, "250 °C": {"prefactor_THz": 12.0, "log10_of_the_rate_per_second": {"r²SCAN": 1.5, "HSE06": 1.7, "DD-PBE0": 1.7, "HISS": 1.8, "HSE06, relaxed": 1.7}, "range_in_decades": 0.3, "H's_rate_over_D's": 1.1}, "400 °C": {"prefactor_THz": 12.0, "log10_of_the_rate_per_second": {"r²SCAN": 4.1, "HSE06": 4.2, "DD-PBE0": 4.2, "HISS": 4.3, "HSE06, relaxed": 4.3}, "range_in_decades": 0.2, "H's_rate_over_D's": 1.1}}}]}], "note_on_the_runs": "A run of rough relaxations has up to four, with the time of all and the steps of the longest.", "run_times": ["rough r²SCAN relaxations of a search, in our DFT code, 9 runs (168 atoms): 357 to 582 s each on 8 vCPUs (AMD EPYC).", "rough r²SCAN bands, with their saddles and descents, in our DFT code, 30 runs (168 atoms): 181 to 2,198 s each on 8 vCPUs (AMD EPYC).", "r²SCAN saddle search and single point, in our DFT code, 3 runs (168 atoms): 257 to 382 s each on 8 vCPUs (AMD EPYC).", "single points in HSE06, DD-PBE0, HISS, with the search for lower states, in our DFT code, 6 runs (168 atoms): 47 to 65 s each on one H200.", "HSE06 saddle search and single point, in our DFT code, 3 runs (168 atoms): 27 to 44 s each on one H200.", "r²SCAN relaxation and single point, in our DFT code, 3 runs (168 atoms): 224 to 249 s each on 8 vCPUs (AMD EPYC).", "HSE06 relaxation and single point, in our DFT code, 3 runs (168 atoms): 21 to 24 s each on one H200.", "the whole cell's rough r²SCAN force constants, by finite differences, in our DFT code, 4 runs (168 atoms): 170 to 219 s each on one H200."]}